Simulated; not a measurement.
{"property": "nucleation of a metal on a surface: a small cluster, flat against heaped", "metal": "Al", "atoms": 3, "substrate": "Cu(100)", "series": ["Al clusters on Cu(100), by the number of atoms", "Clusters of 3 atoms on Cu(100), by the metal", "Clusters of 3 Al atoms, by the substrate"], "slab": "The slab was cut from the bulk crystal, and its lowest 32 atoms are held. Its cell has 80 atoms.", "method": "Plane-wave PAW DFT, with a dipole correction, a 3×3 k-mesh and 0.15 eV of Gaussian smearing, from which the energies are extrapolated to none. r²SCAN+rVV10 (cutoff 450 eV) chose the structures. RPBE (420 eV) and PBEsol (420 eV) relaxed those again wherever they give a value, with no wider search. Each of these has its own lattice constant. In the DFT code each final energy had a search for lower electronic states with collinear spins, which doesn't try every magnetic order. There is no spin–orbit, zero-point or thermal term, and no vibrations were calculated. The free atom is in each method's lowest state, which needn't be the real atom's.", "search": "The learned potentials PET-MAD-S v1.6.0 and PET-OMat-S v1.0.0 (with D3) relaxed 200 random, grown and altered starts, and any that split or came within 4.3 Å of its periodic image was dropped. r²SCAN+rVV10 at 450 eV on a 2×2 k-mesh shifted off Γ began to relax 7 of their low structures, and went on with 3, of which 2 had the full settings. A potential also chose some of the relaxations' steps, but every structure here ends on DFT's own forces (at most 0.06 eV/Å, or 0.08 in the other relaxed methods).", "definitions": "A cluster is heaped if an atom sits on top of others, or stands over 1.2 Å above one and clearly further from the slab, so an upright one counts. Any other is called flat, and can be tilted, puckered or even three-dimensional. Either may be a saddle. One under which a bond of the slab has parted counts apart, as reacted. Reactions, alloying and defects weren't searched for. But for their difference, the energies are of the lower of flat and heaped, and a positive binding is a gain.", "known_errors": "This method missed our own marks against measurements. In r²SCAN+rVV10, dimers' binding on metals had a median error of 47% (0.09 eV; always guessing the measured median gives 34%), too strong in 6 of 14, with the right sign in 10 of 11 changes over 0.1 eV. Lone atoms' binding, nearly all on metals, had a median error of 26% (0.53 eV; always guessing the measured median gives 15%), too strong in 21 of 26, with the right sign in 48 of 62 changes over 0.1 eV. Whether the flat cluster of six is the lower gave the observed wetting in 50 of 59 pairs, and wrongly said 'wets' in 9 and 'does not wet' in 0, while guessing that metals alone are wetted gets 50. No nitride, silica or passivated face was among these. A search of twice the effort from another seed, on 25 random pairs of this sort, ended over 0.1 eV lower for 8 of 129 structures and as much higher for 1 (by at most 1.2 eV, or 11% of that one's binding against free atoms). It found 6 forms that the first hadn't, and missed 3. With a denser mesh (and a metal one layer thicker) or a wider sheet, the binding per atom of 12 clusters of four against free atoms moved by at most 0.09 eV (2%). Heaped less flat moved by at most 0.11 eV (10% of its mean size), but for one case whose new search missed the lowest heap, by 2.0 eV.", "energies_eV": {"heaped less flat, for the whole cluster (positive if flat is lower)": {"r²SCAN+rVV10": 1.58, "RPBE": 1.16, "PBEsol": 1.54}, "binding per atom, against lone adatoms": {"r²SCAN+rVV10": 0.14, "RPBE": 0.14, "PBEsol": 0.12}, "binding of the last atom, against a lone adatom": {"r²SCAN+rVV10": 0.26, "RPBE": 0.27, "PBEsol": 0.23}, "energy per atom over the bulk metal": {"r²SCAN+rVV10": -0.18, "RPBE": -0.02, "PBEsol": -0.16}, "binding per atom, against free atoms": {"r²SCAN+rVV10": 3.92, "RPBE": 3.18, "PBEsol": 3.96}}, "agreement_on_the_sign": {"heaped less flat, for the whole cluster (positive if flat is lower)": "all 3 methods agree", "binding per atom, against lone adatoms": "all 3 methods agree"}, "structures_in_r²SCAN+rVV10": {"surface_cell_ang": [[10.07, 0.0], [0.0, 10.07]], "flat": {"shape": "a line", "raised_atoms": 0, "distances_between_neighbours_ang": [2.59, 2.59], "each_atom's_nearest_in_the_slab_ang": ["Cu 2.40, Cu 2.40, Cu 2.48, Cu 2.48", "Cu 2.49, Cu 2.49, Cu 2.49, Cu 2.49", "Cu 2.40, Cu 2.40, Cu 2.48, Cu 2.48"], "heights_over_the_clean_slab's_highest_atom_but_H_ang": [1.65, 1.71, 1.65], "largest_move_of_a_slab_atom_but_H_ang": 0.12, "atoms'_Hirshfeld_moments_muB": [0.0, 0.0, 0.0], "moment_of_the_cell_muB": 0.0, "work_function_eV": 4.42, "binding_within_the_cluster_lifted_off_and_frozen_eV": 3.43, "binding_of_that_frozen_cluster_to_the_slab_eV": 8.33, "distance_to_its_periodic_image_ang": 4.9, "atoms_from_its_middle_ang": ["Al 0.00 2.59 -0.02", "Al 0.00 0.00 0.04", "Al 0.00 -2.59 -0.02"], "nearest_slab_atoms_ang": ["Cu -1.29 -3.81 -1.64", "Cu 1.29 -3.81 -1.64", "Cu 1.29 3.81 -1.64", "Cu -1.29 3.81 -1.64", "Cu 1.36 -1.26 -1.61", "Cu -1.36 -1.26 -1.61", "Cu 1.36 1.26 -1.61", "Cu -1.36 1.26 -1.61", "Cu 0.00 -2.51 -3.38", "Cu 0.00 2.51 -3.38", "Cu 0.00 0.00 -3.33"]}, "heaped": {"shape": "planar", "raised_atoms": 1, "distances_between_neighbours_ang": [2.6, 2.6, 2.85], "each_atom's_nearest_in_the_slab_ang": ["Cu 2.40, Cu 2.41, Cu 2.52, Cu 2.54", "Cu 3.84", "Cu 2.40, Cu 2.41, Cu 2.52, Cu 2.54"], "heights_over_the_clean_slab's_highest_atom_but_H_ang": [1.7, 3.82, 1.7], "largest_move_of_a_slab_atom_but_H_ang": 0.12, "bader_charge_e": 1.85, "atoms'_Hirshfeld_moments_muB": [0.0, 0.0, 0.0], "moment_of_the_cell_muB": 0.0, "work_function_eV": 4.43, "binding_within_the_cluster_lifted_off_and_frozen_eV": 4.07, "binding_of_that_frozen_cluster_to_the_slab_eV": 6.12, "distance_to_its_periodic_image_ang": 7.2, "atoms_from_its_middle_ang": ["Al 1.43 0.15 -0.71", "Al 0.00 -0.31 1.42", "Al -1.43 0.15 -0.71"], "nearest_slab_atoms_ang": ["Cu 2.56 1.43 -2.39", "Cu -2.56 1.43 -2.39", "Cu -2.56 -1.14 -2.40", "Cu 2.56 -1.14 -2.40", "Cu 0.00 1.48 -2.31", "Cu 0.00 -1.18 -2.32"]}}, "lone_adatom": {"binding_against_the_free_atom_eV": {"r²SCAN+rVV10": 3.79, "RPBE": 3.04, "PBEsol": 3.85}, "in_r²SCAN+rVV10": {"each_atom's_nearest_in_the_slab_ang": ["Cu 2.42, Cu 2.42, Cu 2.42, Cu 2.42"], "heights_over_the_clean_slab's_highest_atom_but_H_ang": [1.63], "largest_move_of_a_slab_atom_but_H_ang": 0.06, "bader_charge_e": 0.97, "atoms'_Hirshfeld_moments_muB": [0.0], "moment_of_the_cell_muB": 0.0, "work_function_eV": 4.52}}, "free_atom's_unpaired_electrons": {"r²SCAN+rVV10": 1.0, "RPBE": 1.0, "PBEsol": 1.0}, "bulk_metal_cohesive_energy_eV": {"r²SCAN+rVV10": 3.74, "RPBE": 3.16, "PBEsol": 3.81}, "clean_slab_in_r²SCAN+rVV10": {"work_function_eV": 4.6}, "other_runs": "Those of the lone adatom, the clean slab and the other references are in this pair's record of two atoms, and each smaller cluster's in its own.", "run_times": ["search for a cluster's structures on the learned potential PET-MAD-S v1.6.0 (83 atoms): 395 s on 8 vCPUs (AMD EPYC).", "search for a cluster's structures on the learned potential PET-OMat-S v1.0.0 (83 atoms): 242 s on 8 vCPUs (AMD EPYC).", "r²SCAN+rVV10 points of a first look at a cluster (first steps chosen on PET-MAD-S v1.6.0, corrected to them), in the DFT code, 3 runs (83 atoms): 111 to 220 s each on 8 vCPUs (AMD EPYC, Intel Xeon).", "r²SCAN+rVV10 points of a first look at a cluster (first steps chosen on PET-OMat-S v1.0.0, corrected to them), in the DFT code, 4 runs (83 atoms): 103 to 267 s each on 8 vCPUs (AMD EPYC, Intel Xeon).", "r²SCAN+rVV10 points that relax a cluster, with the search for lower states (first steps chosen on PET-MAD-S v1.6.0, corrected to them), in the DFT code (83 atoms): 875 s on 16 vCPUs (Intel Xeon).", "r²SCAN+rVV10 points that relax a cluster, with the search for lower states (first steps chosen on PET-OMat-S v1.0.0, corrected to them), in the DFT code (83 atoms): 684 s on 16 vCPUs (Intel Xeon).", "RPBE points that relax a cluster, with the search for lower states (first steps chosen on PET-MAD-S v1.6.0, corrected to them), in the DFT code (83 atoms): 288 s on 16 vCPUs (AMD EPYC).", "PBEsol points that relax a cluster, with the search for lower states (first steps chosen on PET-MAD-S v1.6.0, corrected to them), in the DFT code (83 atoms): 790 s on 16 vCPUs (Intel Xeon).", "r²SCAN+rVV10 single points of a cluster lifted off its slab, with the search for lower states, in the DFT code, 2 runs (3 atoms): 81 to 120 s each on 8 vCPUs (AMD EPYC 9755).", "RPBE points that relax a cluster, with the search for lower states (first steps chosen on PET-OMat-S v1.0.0, corrected to them), in the DFT code (83 atoms): 458 s on 16 vCPUs (AMD EPYC).", "PBEsol points that relax a cluster, with the search for lower states (first steps chosen on PET-OMat-S v1.0.0, corrected to them), in the DFT code (83 atoms): 544 s on 16 vCPUs (AMD EPYC 9755)."]}